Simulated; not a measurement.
{"property": "segregation of a dopant, solute or vacancy to a planar fault", "host": "AlN", "host_structure": "wurtzite", "fault": "prismatic stacking fault on (1 1 -2 0), with a shift of 1/2[1 -1 0 1]", "guest": "P on a site of N, neutral", "series": ["Guests on sites of N at the prismatic stacking fault on (1 1 -2 0), with a shift of 1/2[1 -1 0 1] in wurtzite AlN"], "definition": "A segregation energy is that of the cell with the guest at a site, less that with it at the reference, 11.8 Å from the fault's middle. A negative one means that the fault binds the guest. The record is for this charge alone, which needn't be the stable one.", "method": "r²SCAN, with plane waves and PAW, in a fixed periodic cell of 240 sites, in which the faults lie 23 Å apart and the guest 10.0 Å from its images. The learned potential PET-MAD, which knows no charge, relaxed 24 starts, with the guest or its neighbours pushed off each site. r²SCAN relaxed every atom, from each ideal site and from a form off it, shaken and without symmetry. The plane waves faded out smoothly about a cutoff of 510 eV, with Gaussian smearing of 0.01 eV, and energies are taken to zero width. The k-mesh was 2×2×1, shifted off Γ. The DFT code's search for lower electronic states ran on each final structure, and included magnetic ones. HSE06 and PBEsol repeated the main sites as single points on r²SCAN's structures, at 480 and 480 eV. The structures were scaled by 1.002 for PBEsol, which brings the pure host to that functional's own volume. There is no spin–orbit coupling, and no vibration or temperature. Neighbours are listed out to 2.30 Å, or to 1.22 times the nearest one's distance if that is more.", "known_errors": "No segregation energy has been checked against a measurement. Wider or longer cells moved ten guests' energies by 0.003 eV (3%) on average, and at most by 0.019. A search with about three times the starts, and harder shakes, changed one of 32 cases drawn at random by over 0.01 eV: an interstitial H, by 0.08. None of those guests had a lone pair.", "segregation_energy_on_the_site_nearest_the_fault's_middle_eV": {"r2SCAN": -0.561, "HSE06": -0.537, "PBEsol": -0.582}, "agreement": "The methods agree on the sign. They span 0.045, or 8% of their mean size.", "sites": [{"height_ang": -0.9, "segregation_energy_eV": {"r2SCAN": -0.561, "HSE06": -0.537, "PBEsol": -0.582}, "r2SCAN": {"without_the_guest": {"neighbours_ang": "1 Al at 1.845, 2 Al at 1.898, 1 Al at 1.947", "bader_charge_e": -2.49}, "neighbours_ang": "1 Al at 2.169, 1 Al at 2.184, 1 Al at 2.254, 1 Al at 2.381", "move_off_the_site_ang": 0.44, "bader_charge_e": -2.36, "gap_on_a_mesh_that_misses_the_band_edges_eV": 4.32}}, {"height_ang": -2.43, "segregation_energy_eV": {"r2SCAN": 0.198, "HSE06": 0.2, "PBEsol": 0.19}, "r2SCAN": {"without_the_guest": {"neighbours_ang": "1 Al at 1.863, 1 Al at 1.879, 2 Al at 1.892", "bader_charge_e": -2.51}, "neighbours_ang": "1 Al at 2.153, 1 Al at 2.178, 1 Al at 2.191, 1 Al at 2.209", "move_off_the_site_ang": 0.04, "bader_charge_e": -2.37, "gap_on_a_mesh_that_misses_the_band_edges_eV": 4.56}}, {"height_ang": -3.98, "segregation_energy_eV": {"r2SCAN": -0.027}, "r2SCAN": {"without_the_guest": {"neighbours_ang": "2 Al at 1.886, 2 Al at 1.898", "bader_charge_e": -2.5}, "neighbours_ang": "2 Al at 2.183, 1 Al at 2.194, 1 Al at 2.221", "move_off_the_site_ang": 0.03, "bader_charge_e": -2.37, "gap_on_a_mesh_that_misses_the_band_edges_eV": 4.57}}, {"height_ang": -5.53, "segregation_energy_eV": {"r2SCAN": -0.015}, "r2SCAN": {"without_the_guest": {"neighbours_ang": "3 Al at 1.889, 1 Al at 1.900", "bader_charge_e": -2.5}, "neighbours_ang": "3 Al at 2.185, 1 Al at 2.221", "move_off_the_site_ang": 0.03, "bader_charge_e": -2.37, "gap_on_a_mesh_that_misses_the_band_edges_eV": 4.59}}, {"height_ang": -10.19, "segregation_energy_eV": {"r2SCAN": 0.001}, "r2SCAN": {"without_the_guest": {"neighbours_ang": "3 Al at 1.888, 1 Al at 1.900", "bader_charge_e": -2.5}, "neighbours_ang": "3 Al at 2.184, 1 Al at 2.221", "move_off_the_site_ang": 0.03, "bader_charge_e": -2.37, "gap_on_a_mesh_that_misses_the_band_edges_eV": 4.6}}, {"height_ang": 11.75, "role": "the reference", "stands_at_eV": 0.0, "r2SCAN": {"without_the_guest": {"neighbours_ang": "3 Al at 1.888, 1 Al at 1.900", "bader_charge_e": -2.5}, "neighbours_ang": "3 Al at 2.184, 1 Al at 2.221", "move_off_the_site_ang": 0.03, "bader_charge_e": -2.37, "gap_on_a_mesh_that_misses_the_band_edges_eV": 4.61}}], "relaxation_volume_at_the_reference_from_the_cell's_pressure_r2SCAN_ang3": 15.4, "clean_fault_r2SCAN": {"energy_mJ_per_m2": 1136, "expansion_along_the_normal_ang": 0.19, "volume_for_each_site_ang3": 10.49}, "perfect_crystal_r2SCAN": {"space_group": "P6_3mc (186)", "unstrained_cell_to_which_the_indices_refer": {"a_ang": 3.107, "b_ang": 3.107, "c_ang": 4.979, "alpha": 90.0, "beta": 90.0, "gamma": 120.0}, "bulk_modulus_at_fixed_shape_and_sites_GPa": 211, "unstrained_gap_eV": 4.91}, "structures_r2SCAN": {"about": "The atoms are those nearest the guest, in Å from it, with z along the fault's normal.", "cell_ang": [[9.958, 0.0, 0.0], [0.0, 10.763, 0.0], [-2.489, 0.0, 23.493]], "at_a_height_of_-0.9_ang": ["P 0.000 0.000 0.000", "Al -0.750 0.612 -1.941", "Al -0.759 -0.598 1.959", "Al 2.207 -0.442 -0.120", "Al -0.646 -2.290 -0.101", "N -0.039 -2.377 1.708", "N -0.034 2.336 -1.801", "Al -3.065 -0.467 -0.129", "N 2.551 0.439 -1.728", "Al -0.608 3.055 -0.155", "N 2.568 -0.459 1.738", "N -2.607 0.443 -1.736", "N -2.619 -0.482 1.753", "N -0.040 -0.437 -3.302", "N -0.031 0.390 3.318", "Al 1.859 2.196 -1.697", "Al 1.872 -2.256 1.669", "N 2.512 -2.341 -0.129", "N -2.536 -2.340 -0.128", "N -0.036 3.047 1.676"], "at_the_reference": ["P 0.000 0.000 0.000", "Al -0.716 1.023 1.792", "Al -0.716 1.023 -1.792", "Al -0.714 -2.064 0.000", "Al 2.221 -0.004 0.000", "Al -3.040 -0.004 0.000", "N 2.564 0.917 1.603", "N 2.564 0.917 -1.602", "N 2.564 -1.851 0.000", "N -2.589 0.922 1.613", "N -2.589 0.922 -1.614", "N -2.588 -1.863 0.000", "N -0.025 2.752 1.616", "N -0.025 2.752 -1.616", "N -0.025 -2.771 1.589", "N -0.025 -2.771 -1.589", "N -0.024 0.011 3.203", "N -0.024 0.011 -3.203"]}, "run_times": ["r²SCAN relaxation of the perfect crystal, in the DFT code (4 atoms): 10 s on 8 vCPUs (AMD EPYC).", "a search of a boundary's structures on the learned potential PET-MAD (60 atoms): 63 s on 16 vCPUs (AMD EPYC).", "r²SCAN relaxation of a fault, with single points of it and of the perfect crystal, in the DFT code (60 atoms): 410 s on 16 vCPUs (AMD EPYC).", "a search of a guest's sites and forms on the learned potential PET-MAD (240 atoms): 199 s on 16 vCPUs (AMD EPYC).", "r²SCAN runs of the wide cell without a guest, in the DFT code, 2 runs (240 atoms): 42 to 88 s each on 16 vCPUs (AMD EPYC, Intel Xeon).", "r²SCAN relaxation and single point of a guest at one site, in the DFT code, 12 runs (240 atoms): 190 to 592 s each on 16 vCPUs (AMD EPYC, Intel Xeon).", "HSE06 single points on r²SCAN's structures, in the DFT code (240 atoms): 1,324 s on 32 vCPUs (AMD EPYC 9755).", "PBEsol search for the perfect crystal's volume, in the DFT code (4 atoms): 4 s on 8 vCPUs (AMD EPYC).", "PBEsol single points on r²SCAN's structures, in the DFT code, 3 runs (240 atoms): 91 to 174 s each on 16 vCPUs (Intel Xeon, Intel Xeon 6975P-C)."]}